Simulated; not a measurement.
{"material": "TaSi2", "structure_type": "C40", "space_group": "P6_222 (180)", "method": "Plane-wave PAW DFT, on a perfect, fully ordered crystal. r²SCAN, PBEsol and RPBE each relaxed it at 0 K within its space group, and searched its primitive cell for a lower electronic or magnetic state. Each keeps its own lattice. The main method is r²SCAN, whose lattice and moments any further method takes, with no such search. Spin–orbit coupling is left out unless it's named. The values are thermal means at 295 K over the interpolated bands' Fermi surface, of both spins. ρλ is the resistivity times the mean free path if every state has the same path, and at equal specularity and reflection a lower one usually means that walls and grain boundaries cost less. Its mean is that of the mean conductivity. The ballistic conductance is per area of the named plane. Sheets are counted in the double-zone scheme where the space group sticks bands together. These values have no lab check of their own.", "conventional_cell_by_method": {"r²SCAN": {"a_A": 4.7767, "c_A": 6.5566}, "PBEsol": {"a_A": 4.7594, "c_A": 6.5553}, "RPBE": {"a_A": 4.8282, "c_A": 6.6267}}, "primitive_cell_in_r²SCAN": {"vectors_A": [[4.7767, 0.0, 0.0], [-2.3884, 4.1368, 0.0], [0.0, 0.0, 6.5566]], "fractional_sites": [["Ta", 0.0, 0.5, 0.1667], ["Ta", 0.5, 0.5, 0.8333], ["Ta", 0.5, 0.0, 0.5], ["Si", 0.8416, 0.6832, 0.5], ["Si", 0.1584, 0.8416, 0.8333], ["Si", 0.6832, 0.8416, 0.1667], ["Si", 0.1584, 0.3168, 0.5], ["Si", 0.8416, 0.1584, 0.8333], ["Si", 0.3168, 0.1584, 0.1667]]}, "by_method": {"r²SCAN": {"rho_lambda_1e-16_ohm_m2": {"along a": 19.3, "along c": 20.6, "mean": 19.7}, "ballistic_conductance_1e15_S_m2": {"(0001)": 0.342, "(10-10)": 0.363, "(11-20)": 0.379, "(10-11)": 0.388, "mean over all planes": 0.38}, "area_of_both_spins_per_A2": 15.5, "mean_speed_1e5_m_s": 5.4, "states_per_eV_and_atom": 0.304}, "PBEsol": {"rho_lambda_1e-16_ohm_m2": {"along a": 19.1, "along c": 19.8, "mean": 19.3}, "ballistic_conductance_1e15_S_m2": {"(0001)": 0.355, "(10-10)": 0.371, "(11-20)": 0.383, "(10-11)": 0.396, "mean over all planes": 0.388}, "area_of_both_spins_per_A2": 15.8, "mean_speed_1e5_m_s": 4.94, "states_per_eV_and_atom": 0.344}, "RPBE": {"rho_lambda_1e-16_ohm_m2": {"along a": 19.5, "along c": 20.5, "mean": 19.8}, "ballistic_conductance_1e15_S_m2": {"(0001)": 0.345, "(10-10)": 0.36, "(11-20)": 0.375, "(10-11)": 0.385, "mean over all planes": 0.378}, "area_of_both_spins_per_A2": 15.4, "mean_speed_1e5_m_s": 4.91, "states_per_eV_and_atom": 0.347}, "r²SCAN with spin–orbit coupling": {"rho_lambda_1e-16_ohm_m2": {"along a": 19.5, "along c": 21.2, "mean": 20.0}, "ballistic_conductance_1e15_S_m2": {"(0001)": 0.332, "(10-10)": 0.358, "(11-20)": 0.372, "(10-11)": 0.383, "mean over all planes": 0.374}, "area_of_both_spins_per_A2": 15.2, "mean_speed_1e5_m_s": 5.3, "states_per_eV_and_atom": 0.312}, "LAK": {"rho_lambda_1e-16_ohm_m2": {"along a": 19.0, "along c": 20.7, "mean": 19.6}, "ballistic_conductance_1e15_S_m2": {"(0001)": 0.339, "(10-10)": 0.366, "(11-20)": 0.385, "(10-11)": 0.391, "mean over all planes": 0.384}, "area_of_both_spins_per_A2": 15.6, "mean_speed_1e5_m_s": 5.6, "states_per_eV_and_atom": 0.297}, "TASK": {"rho_lambda_1e-16_ohm_m2": {"along a": 19.2, "along c": 20.7, "mean": 19.7}, "ballistic_conductance_1e15_S_m2": {"(0001)": 0.341, "(10-10)": 0.364, "(11-20)": 0.382, "(10-11)": 0.389, "mean over all planes": 0.382}, "area_of_both_spins_per_A2": 15.6, "mean_speed_1e5_m_s": 5.83, "states_per_eV_and_atom": 0.282}, "HSE06": {"rho_lambda_1e-16_ohm_m2": {"along a": 19.2, "along c": 20.7, "mean": 19.7}, "ballistic_conductance_1e15_S_m2": {"(0001)": 0.341, "(10-10)": 0.365, "(11-20)": 0.382, "(10-11)": 0.389, "mean over all planes": 0.381}, "area_of_both_spins_per_A2": 15.5, "mean_speed_1e5_m_s": 6.2, "states_per_eV_and_atom": 0.261}}, "mean_rho_lambda": {"range_across_methods_as_percent_of_their_mean": 3.7, "over_copper's_in_the_same_functional": {"r²SCAN": 3.0, "PBEsol": 2.96, "RPBE": 2.87, "r²SCAN with spin–orbit coupling": 3.04, "LAK": 2.97, "TASK": 2.99, "HSE06": 2.99}}, "sheets_in_r²SCAN_at_0_K_with_at_least_1_percent_of_the_area": [{"copies": 1, "form": "open", "percent_of_the_area": 82.0, "mean_speed_1e5_m_s": 5.54}, {"copies": 2, "form": "closed, around holes", "percent_of_the_area": 18.0, "mean_speed_1e5_m_s": 4.73}], "percent_of_the_projected_states_within_0.1_eV_of_the_Fermi_level_in_r²SCAN": {"Ta s": 1, "Ta p": 1, "Ta d": 69, "Si s": 3, "Si p": 22, "Si d": 4}, "run_times": ["r²SCAN relaxation of the crystal, with a search for lower electronic states, in the DFT code (9 atoms): 90 s on 16 vCPUs (AMD EPYC).", "PBEsol relaxation of the crystal, with a search for lower electronic states, in the DFT code (9 atoms): 29 s on 32 vCPUs (AMD EPYC).", "RPBE relaxation of the crystal, with a search for lower electronic states, in the DFT code (9 atoms): 29 s on 32 vCPUs (AMD EPYC).", "r²SCAN Fermi surface, in the DFT code (9 atoms): 28 s on 16 vCPUs (AMD EPYC).", "PBEsol Fermi surface, in the DFT code (9 atoms): 13 s on 16 vCPUs (AMD EPYC).", "RPBE Fermi surface, in the DFT code (9 atoms): 11 s on 16 vCPUs (AMD EPYC).", "r²SCAN with spin–orbit coupling Fermi surface, in the DFT code (9 atoms): 41 s on 16 vCPUs (AMD EPYC).", "LAK Fermi surface, in the DFT code (9 atoms): 13 s on 16 vCPUs (AMD EPYC).", "TASK Fermi surface, in the DFT code (9 atoms): 12 s on 16 vCPUs (AMD EPYC).", "HSE06 Fermi surface, in the DFT code (9 atoms): 37 s on 16 vCPUs (AMD EPYC)."]}